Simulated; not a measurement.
{"subject": "Diffusion of C along the coherent interface of Rh(111) with Ru(0001)", "series": ["Solutes and the host's own atoms diffusing along the coherent interface of Rh(111) with Ru(0001), in which the moving element changes", "Diffusion of C along interfaces of Rh (fcc), in which the liner or cap changes"], "method": "Plane-wave PAW r²SCAN, at a cutoff of 450 eV, with no spin–orbit coupling, zero-point energy, tunnelling or entropy. The periodic cell has 132 sites and one defect, 9.3 Å from its images. Its size is fixed, as are the atoms at its second interface, 15.4 Å away through the Rh and 8.5 Å on the other side. The perfect crystal's cell has 108 sites, and meshes that are about as dense. A learned potential proposed the defect's forms and the hops between them, some of several atoms at once, from 4.5 Å into the Rh, where heights are negative, to 1.0 Å beyond the interface. The guest wasn't tried on the sites of the Ru or inside that, where it may lie lower. An optimiser of ours then relaxed on r²SCAN's forces the forms that might be lowest, and the forms and saddles of the lowest routes, aiming at 0.03 eV/Å, on 6 k-points and with a Gaussian smearing of 0.25 eV. Those runs had no spin. Hops in which atoms pass from site to site in a ring round the cell were left out. Each relaxed hop was traced from end to end, in steps that move no atom by more than about 1 Å, so a short one may have no points but its ends and its top. No frequencies were calculated. Each energy is a single point on 33 k-points, with a search for lower electronic states, extrapolated from a smearing of 0.15 eV. There the program solves a few k-points and interpolates to the rest, and the search's trials take a coarser mesh. The other methods are such single points on r²SCAN's deciding structures, on 33 k-points, scaled to their own volume of Rh: PBEsol (390 eV, lengths × 0.9943) and RPBE (390 eV, lengths × 1.0142). Lengths, charges and moments are r²SCAN's. A route is a chain of hops that carries C on without end, at least partly along the named direction, and its migration barrier is its highest point over that defect's lowest form. Each activation energy counts from the lowest state in its own cell, so where the interface binds the mover it can have a higher one than the crystal and still carry more. An activation energy adds the cost of forming that defect from the lowest state of C in the same cell, with the host's atoms taken from or given to the perfect crystal. C was made to travel only as an interstitial.", "known_errors": "In random cases without a gap, a second search, twice as hard and on another potential, changed the easiest direction's value by 0.03 eV on average (2% of the mean value), and by over 0.1 eV in 4 of 32, and the other direction's by 0.02 eV on average (1% of the mean value), and by over 0.1 eV in 3 of 32. In tests, mostly of metals' grain boundaries, a new search in a cell of about twice the area changed the easiest direction's value by 0.15 eV on average (8% of the mean value), and by over 0.1 eV in 7 of 12, and the other direction's by 0.13 eV on average (6% of the mean value), and by over 0.1 eV in 3 of 11. One ordered boundary or interface at 0 K isn't a real one, which is more disordered and has many routes.", "lab_check": "This sort missed its lab check, of activation energies along wires' interfaces. Differences between liners or caps were off by 0.39 eV, or 128% of their measured size. Real liners and caps are often amorphous, and ours are crystals.", "clean_interface": {"method": "r²SCAN", "surface_cells_of_wire_and_partner": [1, 1], "angle_between_their_shortest_lattice_vectors_deg": 0.0, "wire_strain_percent": 0, "partner_principal_strains_percent": [-0.6, -0.6], "wire_thickness_A": 15.4, "partner_thickness_A": 8.5, "wire_atoms_in_a_full_layer": 12, "wire_atoms_added_at_the_interface": 0, "wires_outer_layers": [{"atoms": 12, "spacing_from_the_partners_first_layer_A": 2.16}], "pairs_across_the_interface": {"Rh-Ru": {"shortest_A": 2.66, "within_3.46_A": {"pairs_per_nm2": 48.0, "mean_A": 2.66}}}, "work_of_separation_J_m2": 5.1, "work_of_parting_one_layer_within_the_wire_J_m2": 4.34, "found_by": "learned potentials' searches over translations and the number of the wire's atoms, with the lowest forms relaxed in r²SCAN. The orientation and termination were chosen, and the interface was kept sharp."}, "in_the_perfect_crystal": [{"defect": "C on a site", "searched": {"PET-MAD": {"starts": 5, "forms": 1}, "r²SCAN": {"forms": 1}}, "forms": [{"form": "A", "C": {"neighbours_A": {"Rh": [1.96, 1.96, 1.96, 1.96, 2.0]}, "next_atom_beyond_those_A": 3.29, "Voronoi_volume_A3": 10.8, "from_the_nearest_Rh_site_A": 1.86, "Bader_charge_e": -0.52}, "over_the_lowest_form_eV": {"r²SCAN": 0.0}}], "lowest_form_over_the_lowest_state_of_C_here_eV": {"r²SCAN": 1.31, "PBEsol": 1.56, "RPBE": 1.27}}, {"defect": "C as an interstitial", "searched": {"PET-MAD": {"starts": 23, "forms": 2, "paths": 8}, "r²SCAN": {"forms": 2, "paths": 1}}, "forms": [{"form": "A", "C": {"neighbours_A": {"Rh": [2.0, 2.0, 2.0, 2.0, 2.0, 2.0]}, "next_atom_beyond_those_A": 3.34, "Voronoi_volume_A3": 8.0, "Bader_charge_e": -0.59}, "over_the_lowest_form_eV": {"r²SCAN": 0.0}}, {"form": "B", "C": {"neighbours_A": {"Rh": [1.86, 1.86, 1.86, 1.86]}, "next_atom_beyond_those_A": 3.18, "Voronoi_volume_A3": 9.7, "Bader_charge_e": -0.39}, "over_the_lowest_form_eV": {"r²SCAN": 1.24}}], "lowest_form_over_the_lowest_state_of_C_here_eV": {"r²SCAN": 0.0, "PBEsol": 0.0, "RPBE": 0.0}, "main_hops": [{"hop": 1, "between_forms": ["A", "B"], "atoms_that_move_A": [["C", 1.64]], "C_at_the_top": {"neighbours_A": {"Rh": [1.82, 1.82, 1.82]}, "next_atom_beyond_those_A": 2.25, "Voronoi_volume_A3": 9.2, "Bader_charge_e": -0.42}, "top_over_its_two_ends_eV": {"r²SCAN": [1.61, 0.37]}, "top_over_the_lowest_form_eV": {"r²SCAN": 1.61}}], "lowest_route_in_any_direction": {"hops_in_a_repeat": 2, "repeat_A": 2.69, "highest_hop": 1, "migration_barrier_eV": {"r²SCAN": 1.61, "PBEsol": 1.82, "RPBE": 1.54}}}], "at_the_interface": [{"defect": "C on a site", "searched": {"PET-MAD": {"starts": 10, "forms": 2}, "r²SCAN": {"forms": 1}}, "forms": [{"form": "A", "C": {"height_A": -4.38, "neighbours_A": {"Rh": [1.96, 1.96, 1.97, 1.97, 2.01]}, "next_atom_beyond_those_A": 3.29, "Voronoi_volume_A3": 10.9, "from_the_nearest_Rh_site_A": 1.86, "Bader_charge_e": -0.52}, "over_the_lowest_form_eV": {"r²SCAN": 0.0}}], "lowest_form_over_the_lowest_state_of_C_here_eV": {"r²SCAN": 1.35, "PBEsol": 1.57, "RPBE": 1.3}}, {"defect": "C as an interstitial", "searched": {"PET-MAD": {"starts": 77, "forms": 9, "paths": 92}, "r²SCAN": {"forms": 3, "paths": 1, "further_tops_looked_at": 3}}, "forms": [{"form": "A", "C": {"height_A": -4.4, "neighbours_A": {"Rh": [1.99, 1.99, 1.99, 2.0, 2.0, 2.0]}, "next_atom_beyond_those_A": 3.33, "Voronoi_volume_A3": 8.0, "Bader_charge_e": -0.59}, "over_the_lowest_form_eV": {"r²SCAN": 0.0}}, {"form": "B", "C": {"height_A": -3.91, "neighbours_A": {"Rh": [1.85, 1.86, 1.86, 1.86]}, "next_atom_beyond_those_A": 3.15, "Voronoi_volume_A3": 9.7, "Bader_charge_e": -0.39}, "over_the_lowest_form_eV": {"r²SCAN": 1.18}}], "lowest_form_over_the_lowest_state_of_C_here_eV": {"r²SCAN": 0.0, "PBEsol": 0.0, "RPBE": 0.0}, "main_hops": [{"hop": 1, "between_forms": ["A", "B"], "atoms_that_move_A": [["C", 1.63]], "C_at_the_top": {"height_A": -4.09, "neighbours_A": {"Rh": [1.82, 1.82, 1.82]}, "next_atom_beyond_those_A": 2.26, "Voronoi_volume_A3": 9.2, "Bader_charge_e": -0.42}, "top_over_its_two_ends_eV": {"r²SCAN": [1.55, 0.37]}, "top_over_the_lowest_form_eV": {"r²SCAN": 1.55}}], "lowest_route_along_[-101]": {"hops_in_a_repeat": 2, "repeat_A": {"[-101]": 1.34, "[1-21]": 2.33}, "highest_hop": 1, "migration_barrier_eV": {"r²SCAN": 1.55, "PBEsol": 1.76, "RPBE": 1.47}}, "lowest_route_along_[1-21]": {"hops_in_a_repeat": 2, "repeat_A": {"[-101]": 1.34, "[1-21]": 2.33}, "highest_hop": 1, "migration_barrier_eV": {"r²SCAN": 1.55, "PBEsol": 1.76, "RPBE": 1.47}}}], "result": {"in the perfect crystal": {"carried_in_r²SCAN_by": "C as an interstitial", "activation_energy_eV": {"r²SCAN": 1.61, "PBEsol": 1.82, "RPBE": 1.54}}, "along [-101]": {"carried_in_r²SCAN_by": "C as an interstitial", "activation_energy_eV": {"r²SCAN": 1.55, "PBEsol": 1.76, "RPBE": 1.47}}, "along [1-21]": {"carried_in_r²SCAN_by": "C as an interstitial", "activation_energy_eV": {"r²SCAN": 1.55, "PBEsol": 1.76, "RPBE": 1.47}}, "segregation_energy_eV_negative_if_bound": {"r²SCAN": -0.07, "PBEsol": -0.05, "RPBE": -0.08}, "easiest_top_over_the_lowest_state_in_the_perfect_crystal_eV": {"r²SCAN": 1.48, "PBEsol": 1.71, "RPBE": 1.39}, "easiest_direction_less_the_perfect_crystal_eV": {"r²SCAN": -0.06, "PBEsol": -0.06, "RPBE": -0.07}, "agreement": "The methods agree on the sign. In r²SCAN, PBEsol and RPBE the activation energy is lower along the interface. They span 0.01 eV, or 14% of the largest.", "with_the_segregation_energy_counted": {"about": "That difference plus the segregation energy is the change in the activation energy of the flux of C, while it's dilute and in equilibrium with the perfect crystal. A strongly bound one soon fills its sites, and then gains less.", "easiest_direction_less_the_perfect_crystal_eV": {"r²SCAN": -0.13, "PBEsol": -0.11, "RPBE": -0.15}, "agreement": "The methods agree on the sign. In r²SCAN, PBEsol and RPBE that flux has a lower activation energy along the interface. They span 0.04 eV, or 27% of the largest."}, "log10_rates": {"about": "The common logarithm of (kT/h) exp(−E/kT), per second, with that activation energy as E. The prefactor is assumed, and entropies and correlation are left out, so it may be off by a few powers of ten.", "at_100_C": {"easiest direction": {"r²SCAN": -8.0, "PBEsol": -10.9, "RPBE": -7.0, "spread": 3.9}, "perfect crystal": {"r²SCAN": -8.9, "PBEsol": -11.7, "RPBE": -7.9, "spread": 3.8}}, "at_400_C": {"easiest direction": {"r²SCAN": 1.5, "PBEsol": -0.0, "RPBE": 2.1, "spread": 2.1}, "perfect crystal": {"r²SCAN": 1.1, "PBEsol": -0.5, "RPBE": 1.6, "spread": 2.1}}}}, "structures": {"of": "C as an interstitial, at the interface, relaxed in r²SCAN", "cell_A": [[8.0618, 4.6545, 0.0], [-8.0618, 4.6545, 0.0], [1.3436, -0.7757, 23.9322]], "interface_at_z_A": 11.97, "symbols": "Rh Ru Rh Ru Rh Ru Rh Ru Rh Ru Rh Ru Rh Ru Rh Ru Rh Ru Rh Ru Rh Ru Rh Ru Rh Rh Rh Rh Rh Rh Ru Ru Ru Rh Rh Rh Rh Rh Rh Ru Ru Ru Rh Rh Rh Rh Rh Rh Ru Ru Ru Rh Rh Rh Rh Rh Rh Ru Ru Ru Rh Rh Rh Rh Rh Rh Ru Ru Ru Rh Rh Rh Rh Rh Rh Ru Ru Ru Rh Rh Rh Rh Rh Rh Ru Ru Ru Rh Rh Rh Rh Rh Rh Ru Ru Ru Rh Rh Rh Rh Rh Rh Ru Ru Ru Rh Rh Rh Rh Rh Rh Ru Ru Ru Rh Rh Rh Rh Rh Rh Ru Ru Ru Rh Rh Rh Rh Rh Rh Ru Ru Ru C", "lowest_form_A": [[-4.04, 3.88, 21.58], [-1.35, 2.33, 19.42], [-5.38, 6.21, 21.58], [-2.7, 4.66, 19.42], [-0.01, 1.56, 21.58], [2.68, 0.0, 19.42], [-1.35, 3.88, 21.58], [1.33, 2.33, 19.42], [-2.7, 6.21, 21.58], [-0.01, 4.66, 19.42], [1.33, 3.88, 21.58], [4.02, 2.33, 19.42], [-0.01, 6.21, 21.58], [2.68, 4.66, 19.42], [-1.35, 8.54, 21.58], [1.33, 6.99, 19.42], [4.02, 3.88, 21.58], [6.71, 2.33, 19.42], [2.68, 6.21, 21.58], [5.36, 4.66, 19.42], [1.33, 8.54, 21.58], [4.02, 6.99, 19.42], [5.36, 6.21, 21.58], [8.05, 4.66, 19.42], [-2.7, 3.11, 23.81], [-2.7, 3.11, 2.06], [-1.35, 2.33, 4.21], [-4.08, 3.91, 6.44], [-2.76, 3.14, 8.72], [-1.35, 2.33, 10.94], [-4.04, 3.89, 13.06], [-1.35, 2.33, 15.18], [-4.04, 3.88, 17.31], [-4.04, 5.44, 23.81], [-4.04, 5.44, 2.06], [-2.71, 4.66, 4.24], [-5.38, 6.22, 6.46], [-4.04, 5.44, 8.65], [-2.69, 4.66, 10.91], [-5.38, 6.21, 13.06], [-2.7, 4.66, 15.17], [-5.38, 6.21, 17.31], [1.33, 0.78, 23.81], [1.34, 0.78, 2.06], [2.67, 0.01, 4.25], [0.06, 1.52, 6.4], [1.37, 0.76, 8.67], [2.68, 0.0, 10.9], [-0.0, 1.56, 13.06], [2.68, 0.01, 15.17], [-0.01, 1.56, 17.31], [-0.01, 3.11, 23.81], [-0.01, 3.11, 2.06], [1.34, 2.34, 4.25], [-1.35, 3.96, 6.4], [0.06, 3.14, 8.72], [1.34, 2.32, 10.91], [-1.35, 3.89, 13.07], [1.34, 2.33, 15.17], [-1.35, 3.89, 17.31], [-1.36, 5.44, 23.81], [-1.35, 5.44, 2.06], [0.0, 4.66, 4.24], [-2.71, 6.21, 6.46], [-1.35, 5.48, 8.67], [-0.02, 4.66, 10.91], [-2.7, 6.22, 13.06], [-0.01, 4.66, 15.17], [-2.7, 6.21, 17.31], [2.68, 3.11, 23.81], [2.68, 3.11, 2.06], [4.02, 2.33, 4.25], [1.37, 3.9, 6.44], [2.68, 3.1, 8.65], [4.02, 2.33, 10.9], [1.34, 3.89, 13.06], [4.02, 2.33, 15.18], [1.34, 3.89, 17.31], [1.33, 5.44, 23.81], [1.34, 5.44, 2.06], [2.68, 4.66, 4.25], [0.0, 6.21, 6.46], [1.33, 5.44, 8.65], [2.67, 4.66, 10.9], [-0.01, 6.22, 13.06], [2.68, 4.66, 15.17], [-0.01, 6.21, 17.31], [-0.01, 7.76, 23.81], [-0.01, 7.76, 2.06], [1.33, 6.99, 4.25], [-1.35, 8.5, 6.44], [0.0, 7.76, 8.65], [1.33, 6.98, 10.9], [-1.35, 8.54, 13.06], [1.34, 6.99, 15.18], [-1.35, 8.54, 17.31], [5.36, 3.11, 23.81], [5.36, 3.11, 2.06], [6.71, 2.33, 4.25], [4.03, 3.88, 6.46], [5.35, 3.1, 8.65], [6.71, 2.34, 10.9], [4.02, 3.88, 13.06], [6.71, 2.33, 15.17], [4.02, 3.89, 17.31], [4.02, 5.44, 23.81], [4.02, 5.43, 2.06], [5.37, 4.65, 4.25], [2.67, 6.22, 6.46], [3.98, 5.41, 8.67], [5.36, 4.66, 10.9], [2.68, 6.21, 13.06], [5.36, 4.66, 15.17], [2.68, 6.21, 17.31], [2.68, 7.76, 23.81], [2.68, 7.76, 2.06], [4.02, 7.0, 4.24], [1.33, 8.53, 6.46], [2.67, 7.75, 8.65], [4.02, 6.98, 10.9], [1.34, 8.54, 13.06], [4.02, 6.99, 15.17], [1.34, 8.54, 17.31], [6.71, 5.44, 23.81], [6.71, 5.43, 2.06], [8.05, 4.65, 4.24], [5.3, 6.18, 6.4], [6.71, 5.36, 8.72], [8.06, 4.66, 10.91], [5.36, 6.21, 13.06], [8.05, 4.66, 15.17], [5.36, 6.21, 17.31], [-1.35, 2.33, 7.57]], "top_of_the_easiest_route_A": [[-4.04, 3.88, 21.58], [-1.35, 2.33, 19.42], [-5.38, 6.21, 21.58], [-2.7, 4.66, 19.42], [-0.01, 1.56, 21.58], [2.68, 0.0, 19.42], [-1.35, 3.88, 21.58], [1.33, 2.33, 19.42], [-2.7, 6.21, 21.58], [-0.01, 4.66, 19.42], [1.33, 3.88, 21.58], [4.02, 2.33, 19.42], [-0.01, 6.21, 21.58], [2.68, 4.66, 19.42], [-1.35, 8.54, 21.58], [1.33, 6.99, 19.42], [4.02, 3.88, 21.58], [6.71, 2.33, 19.42], [2.68, 6.21, 21.58], [5.36, 4.66, 19.42], [1.33, 8.54, 21.58], [4.02, 6.99, 19.42], [5.36, 6.21, 21.58], [8.05, 4.66, 19.42], [-2.7, 3.12, 23.8], [-2.7, 3.12, 2.04], [-1.35, 2.34, 4.2], [-4.06, 3.91, 6.44], [-2.91, 3.06, 8.79], [-1.35, 2.31, 10.94], [-4.04, 3.87, 13.08], [-1.35, 2.32, 15.18], [-4.04, 3.88, 17.31], [-4.04, 5.45, 23.8], [-4.06, 5.46, 2.04], [-2.75, 4.7, 4.18], [-5.39, 6.24, 6.45], [-4.05, 5.44, 8.65], [-2.7, 4.64, 10.93], [-5.37, 6.19, 13.08], [-2.7, 4.65, 15.18], [-5.38, 6.21, 17.31], [1.33, 0.79, 23.8], [1.33, 0.8, 2.06], [2.67, 0.03, 4.25], [-0.0, 1.57, 6.45], [1.36, 0.74, 8.67], [2.68, -0.03, 10.9], [-0.01, 1.54, 13.07], [2.68, -0.01, 15.18], [-0.01, 1.55, 17.31], [-0.01, 3.12, 23.8], [-0.0, 3.12, 2.04], [1.33, 2.36, 4.26], [-1.35, 4.0, 6.2], [0.21, 3.07, 8.79], [1.36, 2.28, 10.97], [-1.35, 3.88, 13.07], [1.34, 2.32, 15.18], [-1.35, 3.88, 17.31], [-1.36, 5.45, 23.8], [-1.35, 5.46, 2.04], [0.04, 4.7, 4.18], [-2.72, 6.25, 6.43], [-1.35, 5.41, 8.65], [-0.01, 4.64, 10.93], [-2.69, 6.2, 13.07], [-0.01, 4.65, 15.18], [-2.7, 6.21, 17.31], [2.68, 3.12, 23.8], [2.68, 3.12, 2.06], [4.02, 2.36, 4.25], [1.36, 3.91, 6.44], [2.75, 3.09, 8.65], [4.03, 2.31, 10.9], [1.34, 3.87, 13.08], [4.02, 2.32, 15.18], [1.34, 3.88, 17.31], [1.33, 5.45, 23.8], [1.35, 5.46, 2.04], [2.69, 4.68, 4.25], [0.01, 6.25, 6.43], [1.35, 5.44, 8.65], [2.67, 4.63, 10.9], [-0.01, 6.2, 13.07], [2.68, 4.65, 15.18], [-0.01, 6.21, 17.31], [-0.01, 7.77, 23.8], [-0.01, 7.78, 2.06], [1.34, 7.02, 4.25], [-1.35, 8.56, 6.45], [-0.03, 7.75, 8.65], [1.32, 6.96, 10.9], [-1.35, 8.52, 13.06], [1.33, 6.98, 15.18], [-1.35, 8.54, 17.31], [5.36, 3.12, 23.81], [5.36, 3.13, 2.06], [6.71, 2.35, 4.25], [4.03, 3.91, 6.45], [5.39, 3.09, 8.65], [6.71, 2.3, 10.89], [4.02, 3.87, 13.06], [6.71, 2.32, 15.18], [4.02, 3.88, 17.31], [4.03, 5.45, 23.8], [4.02, 5.45, 2.06], [5.37, 4.68, 4.26], [2.68, 6.24, 6.45], [4.0, 5.4, 8.67], [5.37, 4.64, 10.9], [2.66, 6.19, 13.08], [5.37, 4.65, 15.18], [2.68, 6.21, 17.31], [2.68, 7.77, 23.81], [2.68, 7.78, 2.06], [4.03, 7.01, 4.26], [1.32, 8.56, 6.45], [2.6, 7.74, 8.65], [3.99, 6.94, 10.96], [1.34, 8.52, 13.06], [4.02, 6.97, 15.18], [1.33, 8.54, 17.31], [6.71, 5.44, 23.8], [6.71, 5.45, 2.05], [8.05, 4.68, 4.26], [5.36, 6.22, 6.45], [6.71, 5.41, 8.66], [8.05, 4.64, 10.9], [5.37, 6.19, 13.07], [8.05, 4.65, 15.18], [5.37, 6.21, 17.31], [-1.35, 3.29, 7.88]]}, "run_times": ["search for forms and paths on the learned potential PET-MAD, 11 runs (108 to 133 atoms): 2 to 357 s each on 8 vCPUs (AMD EPYC, Intel Xeon).", "search for forms and paths on the learned potential PET-MAD (133 atoms): 1,451 s on 16 vCPUs (AMD EPYC).", "r²SCAN relaxations of forms, paths and saddles in the DFT code, 9 runs (108 to 133 atoms): 269 to 1,137 s each on 8 vCPUs (AMD EPYC, Intel Xeon).", "r²SCAN single point, with a search for lower electronic states, in the DFT code (132 atoms): 50 s on one H100.", "PBEsol stresses of the perfect crystal, for its lattice, in the DFT code (1 atoms): 6 s on 16 vCPUs (AMD EPYC).", "PBEsol single point, with a search for lower electronic states, in the DFT code, 3 runs (132 to 133 atoms): 25 to 27 s each on one H100.", "RPBE stresses of the perfect crystal, for its lattice, in the DFT code (1 atoms): 5 s on 16 vCPUs (AMD EPYC).", "RPBE single point, with a search for lower electronic states, in the DFT code, 3 runs (132 to 133 atoms): 26 to 31 s each on one H100.", "r²SCAN single point, with a search for lower electronic states, in the DFT code, 7 runs (108 to 133 atoms): 342 to 1,223 s each on 16 vCPUs (AMD EPYC, Intel Xeon, Intel Xeon Platinum 8375C).", "r²SCAN single point, with a search for lower electronic states, in the DFT code, 2 runs (108 to 132 atoms): 39 to 47 s each on one H200.", "PBEsol single point, with a search for lower electronic states, in the DFT code, 4 runs (108 to 132 atoms): 207 to 998 s each on 16 vCPUs (AMD EPYC 9755, Intel Xeon, Intel Xeon 6975P-C).", "RPBE single point, with a search for lower electronic states, in the DFT code, 4 runs (108 to 132 atoms): 138 to 557 s each on 16 vCPUs (AMD EPYC, AMD EPYC 9R45, Intel Xeon).", "PBEsol single point, with a search for lower electronic states, in the DFT code (108 atoms): 25 s on one H200.", "RPBE single point, with a search for lower electronic states, in the DFT code (108 atoms): 25 s on one H200."]}